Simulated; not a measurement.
{"formula": "Zn2NF", "space_group": "Pna2_1", "property": "Bader charges", "method": {"name": "r²SCAN, with Bader's analysis of the density", "program": "our DFT code", "known_error": "In our tests on over 100 crystals, our DFT code's and VASP's mean charges of an element differed by 0.01 e in the median, and by about 0.3 e at most, in perchlorates, where our DFT code's match a calculation with all the electrons."}, "notes": ["Sites are numbered by element in the order of the structure's list, and are given only where an element's atoms differ by 0.05 e or more.", "A Bader charge is not an oxidation state: in a salt it's usually smaller, and in an alloy it also counts how the atoms share the space.", "Our own script averages the atoms' charges, and gives any maximum of the density on a bond between two like atoms of a non-metal or metalloid to those atoms.", "The remaining notes are on the crystal's structure and ground state.", "The gap in r²SCAN is typically 20 to 30% too narrow, by our tests."], "caution": "The crystal's structure or ground state is in some doubt; see the notes after the results.", "structure": {"cell": {"a": 5.866, "b": 7.356, "c": 6.004}, "sites": [["Zn", "4a", 0.0285, 0.0037, 0], ["Zn", "4a", 0.0877, 0.6522, 0.2461], ["N", "4a", 0.0846, 0.1242, 0.7369], ["F", "4a", 0.0782, 0.5373, 0.5702]], "relaxed_in": "r²SCAN", "starting_structure": "a guess, made by putting other elements into another crystal's structure, and relaxing or resizing it with learned potentials"}, "values": {"mean_charges_e": {"Zn": 1.15, "N": -1.48, "F": -0.81}, "charges_of_unlike_sites_e": {"Zn1": 1.06, "Zn2": 1.23}, "mean_basin_volumes_Å3": {"Zn": 14.9, "N": 15.8, "F": 17.6}}, "ground_state": {"method": "r²SCAN", "program": "our DFT code", "energy_above_hull_meV_per_atom": 8, "magnetic_order": "none"}, "notes_on_the_results": {"notes": ["The basins leave out 2% of the cell, where the density is under 0.001 electrons per bohr³.", "The remaining notes are on the crystal's structure and ground state.", "The crystal lies 8 meV per atom above another structure of this formula, one from our own calculations in space group Pbam."]}, "run_times": {"this_property": ["Our DFT code, r²SCAN single point with Bader charges (16 atoms, 150 k-points): 36 s on 4 vCPUs (AMD EPYC)."]}}